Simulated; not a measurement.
{"material": "R-3m ScAlCO(01-12) on Fm-3m NaH(100)", "family": "junctions of semiconductors and insulators", "design": {"substrate": "NaH", "film": "ScAlCO", "fit": 1}, "method": "One abrupt interface between two stoichiometric slabs in vacuum, at 0 K, with the film strained to the substrate. Indices are on the axes of each space group's standard setting. Each crystal was relaxed beforehand in r²SCAN+rVV10 in VASP. The learned potential PET-MAD ranked its faces and endings, and with D3 chose the arrangement, and but for magnetic metals and some other magnets set the film's thinning and inner displacements and each slab's far face, which DFT holds as they are. r²SCAN+rVV10 in our DFT code (PAW, 480 eV, dipole correction) relaxed up to 6 Å on each side of the interface, and the same atoms of each slab alone, for up to three pairs of endings. The values are those of the pair with the highest work of separation less the cost of its two cuts, which is the potential's less what the bare slabs gain in DFT. Band edges are those of the unstrained bulk crystals in HSE06, plus any spin–orbit shift from r²SCAN in VASP, lined up by the atoms' potentials in each slab's middle, and followed to the interface along any field there.", "check_against_measurements": {"summary": "The valence offsets were compared with published measurements on 103 pairs, whatever face was measured, and the conduction offsets on 40, many of them derived from measured gaps. They were 0.91 and 0.93 eV off (root mean square). Half of the valence offsets were within 0.38 eV, but 19 missed by over 1 eV, and the worst by 3.9 eV. Sorted afterwards, those with a face that is said to be made neutral by a partly filled plane, or with a warning of a field, did no better than predicting no change, and those with a gap of over 6 eV were about 1.2 eV off. The work and the dipole are unchecked. About a fifth of the library was added after this comparison: most of its magnets, ordered alloys and semimetals, every crystal of over 24 atoms, and those with Pr, Nd or a noble gas.", "properties": {"valence offset": {"bar": "missed, with a mean error in a change of 0.92 eV, against a bar of 0.35 and 1.76 for predicting no change", "least_change_taken_as_resolved": "0.95 eV"}, "conduction offset": {"bar": "missed, with a mean error in a change of 0.70 eV, against a bar of 0.35 and 1.42 for predicting no change", "least_change_taken_as_resolved": "0.95 eV"}}}, "known_limit": "Our DFT code often warns that a k-mesh, which is shifted off Γ, lacks the crystal's symmetry. For 107 bulk crystals with that warning, the HSE06 gaps were within 0.1 eV of VASP's. Its effect on the slabs is untested.", "warnings": ["Nothing tests how far the two crystals would react in time, or whether this interface could be grown. Other faces, endings or oxygen contents can give very different values."], "caution": "Some of these results are doubtful; see the notes after them.", "substrate": {"formula": "NaH", "space_group": "Fm-3m", "lattice_lengths_A": [4.759, 4.759, 4.759], "face": "(100)", "cells_in_the_ending": 1, "outer_planes_before_relaxing": "NaH, NaH at 2.4 Å", "on_the_relaxed_bare_face": "each element's outermost atom lies at a depth of 0.0 Å for H and 0.0 Å for Na", "hse06_gap_eV": 4.9, "r2scan_rvv10_gap_without_spin_orbit_coupling_eV": 4.4, "spin_orbit_coupling_included": false, "bare_ionisation_energy_eV": 5.03, "bare_electron_affinity_eV": 0.13}, "film": {"formula": "ScAlCO", "space_group": "R-3m", "lattice_lengths_A": [3.268, 3.268, 30.049], "face": "(01-12)", "cells_in_the_ending": 1, "outer_planes_before_relaxing": "Al, O at 0.3 Å, C at 0.8 Å, Sc₂ at 1.5 Å (the cut goes through a plane of Al₂O, and leaves it partly filled, with Al)", "on_the_relaxed_bare_face": "each element's outermost atom lies at a depth of 0.0 Å for Al, 0.1 Å for O, 0.4 Å for C and 1.1 Å for Sc", "note": "The lattice lengths are the unstrained crystal's, and the bare levels the strained film's.", "hse06_gap_eV": 1.17, "r2scan_rvv10_gap_without_spin_orbit_coupling_eV": 0.6, "spin_orbit_coupling_included": false, "bare_ionisation_energy_eV": 3.77, "bare_electron_affinity_eV": 2.6}, "fit": "1 cell of ScAlCO(01-12) on 3 of NaH(100), with [2-1-10] along [011], in 34.0 Å² and 112 atoms; the film is strained by +3.0% and −0.9% in the plane and −0.2% along its normal", "values": {"valence_offset_eV": 2.38, "conduction_offset_eV": -1.35, "work_of_separation_J_per_m2": 0.97, "shortest_distance_across_A": 1.76, "interface_dipole_eV": 1.12, "alignment": "straddling (type I), with the lower conduction edge in ScAlCO and the higher valence edge in ScAlCO"}, "standard_errors": {}, "definitions": {"valence_offset_eV": "The film's valence edge less the substrate's.", "conduction_offset_eV": "The film's conduction edge less the substrate's.", "work_of_separation_J_per_m2": "The energy to part the interface into two relaxed slabs, with the film still strained.", "shortest_distance_across_A": "The shortest distance between an atom of the substrate and one of the film.", "interface_dipole_eV": "How far joining raises the film's levels against the substrate's, from where a common vacuum level puts them."}, "search": ["the learned potential PET-MAD, with D3's dispersion, relaxed 32 placings, and has a work of separation of 1.15 J/m² for this one", "NaH ends, before relaxing and in one cell of its face, in NaH, NaH at 2.4 Å", "ScAlCO ends, before relaxing and in one cell of its face, in Al, O at 0.3 Å, C at 0.8 Å, Sc₂ at 1.5 Å (the cut goes through a plane of Al₂O, and leaves it partly filled, with Al)"], "other_endings": [], "bonding": "shortest distance across 1.76 Å (Al–H, the film's atom first); contacts within 1.17 times their covalent radii and 0.7 Å of both atoms' shortest: Al–H 2.9 per nm² at 1.76 Å, C–Na 5.9 per nm² at 2.53–2.79 Å, O–Na 5.9 per nm² at 2.58–2.61 Å, Sc–Na 2.9 per nm² at 3.12 Å", "structure": {"cell_A": [[3.365, 0.0, 0.0], [0.0, 10.095, 0.0], [0.0, 0.0, 53.76]], "symbols": "Na H Na H Na H Na H Na H Na H Na H Na H Na H Na H Na H Na H Na H Na H Na H Na H Na H Na H Na H Na H Na H Na H Na H Na H Al O C Sc Sc C O Al Al O C Sc Sc C O Al Al O C Sc Sc C O Al Al O C Sc Sc C O Al Al O C Sc Sc C O Al Al O C Sc Sc C O Al Al O C Sc Sc C O Al Al O C Sc Sc C O Al", "substrate_atoms": 48, "positions_from_the_learned_potential_A": [[1.68, 1.68, 6.87], [3.36, 0.0, 6.85], [0.01, 3.37, 9.24], [1.69, 1.69, 9.25], [1.68, 1.68, 11.62], [-0.0, 3.37, 11.62], [0.0, 0.0, 14.0], [1.68, 1.68, 14.0], [1.68, 1.68, 16.38], [3.37, -0.0, 16.38], [0.0, 0.0, 18.76], [1.68, 1.68, 18.76], [1.69, 1.7, 21.09], [0.0, 0.04, 21.19], [0.02, 9.83, 23.41], [1.66, 1.9, 23.39], [1.68, 5.05, 6.87], [3.36, 3.37, 6.85], [0.01, 6.74, 9.24], [1.69, 5.05, 9.25], [1.68, 5.05, 11.62], [-0.0, 6.73, 11.62], [-0.0, 3.37, 14.0], [1.68, 5.05, 14.0], [1.68, 5.05, 16.38], [3.37, 3.37, 16.38], [-0.0, 3.37, 18.76], [1.68, 5.05, 18.76], [1.67, 5.15, 21.06], [3.36, 3.44, 21.19], [3.35, 3.65, 23.42], [1.67, 5.02, 24.09], [1.68, 8.41, 6.87], [3.36, 6.73, 6.85], [0.01, 0.01, 9.24], [1.69, 8.42, 9.25], [1.68, 8.41, 11.62], [-0.0, 10.1, 11.62], [-0.0, 6.73, 14.0], [1.68, 8.41, 14.0], [1.68, 8.41, 16.38], [3.37, 6.73, 16.38], [-0.0, 6.73, 18.76], [1.68, 8.41, 18.76], [1.69, 8.27, 21.16], [3.36, 6.66, 21.06], [3.36, 6.73, 24.3], [1.7, 8.17, 23.41], [3.34, 0.61, 46.91], [3.34, 2.38, 46.82], [1.66, 9.86, 46.47], [1.66, 3.04, 45.77], [3.34, 8.1, 45.78], [1.66, 6.68, 45.12], [3.34, 3.94, 44.7], [1.66, 0.02, 44.44], [3.34, 5.74, 44.4], [1.66, 1.84, 44.11], [3.34, 9.26, 43.72], [3.34, 2.7, 43.0], [1.66, 7.63, 43.02], [3.34, 6.03, 42.36], [1.66, 3.4, 41.92], [3.34, 9.6, 41.71], [1.66, 5.2, 41.58], [3.34, 1.3, 41.36], [1.66, 8.75, 40.93], [1.66, 2.09, 40.26], [3.34, 7.14, 40.26], [1.66, 5.53, 39.59], [3.34, 2.87, 39.16], [1.66, 9.08, 38.94], [3.34, 4.68, 38.81], [1.66, 0.79, 38.59], [3.34, 8.23, 38.15], [3.34, 1.57, 37.48], [1.66, 6.62, 37.48], [3.34, 5.01, 36.82], [1.66, 2.35, 36.38], [3.34, 8.56, 36.16], [1.66, 4.16, 36.03], [3.34, 0.27, 35.81], [1.66, 7.71, 35.38], [1.66, 1.05, 34.71], [3.34, 6.1, 34.71], [1.66, 4.49, 34.04], [3.34, 1.83, 33.61], [1.66, 8.04, 33.38], [3.34, 3.64, 33.26], [1.66, 9.84, 33.03], [3.34, 7.19, 32.6], [3.34, 0.53, 31.93], [1.66, 5.58, 31.93], [3.34, 3.97, 31.26], [1.66, 1.32, 30.83], [3.34, 7.49, 30.62], [1.66, 3.12, 30.47], [3.34, 9.29, 30.32], [1.66, 6.68, 29.8], [1.66, 9.97, 29.25], [3.34, 5.08, 29.14], [1.66, 3.48, 28.48], [3.34, 0.79, 28.21], [1.66, 6.97, 27.74], [3.34, 2.59, 27.78], [1.66, 8.8, 27.52], [3.34, 6.04, 26.98], [3.34, 9.79, 26.52], [1.66, 4.55, 26.35], [3.35, 2.69, 25.78], [1.66, 0.12, 25.33], [1.66, 1.92, 25.13]], "relaxed_positions_A": [[1.68, 1.68, 6.87], [3.36, 0.0, 6.85], [0.01, 3.37, 9.24], [1.69, 1.69, 9.25], [1.68, 1.68, 11.62], [0.0, 3.37, 11.62], [0.0, 0.0, 14.0], [1.68, 1.68, 14.0], [1.68, 1.68, 16.38], [3.37, 0.0, 16.38], [0.0, 0.0, 18.76], [1.68, 1.68, 18.76], [1.68, 1.69, 21.12], [-0.0, 0.03, 21.17], [0.01, 9.84, 23.47], [1.67, 1.88, 23.43], [1.68, 5.05, 6.87], [3.36, 3.37, 6.85], [0.01, 6.74, 9.24], [1.69, 5.05, 9.25], [1.68, 5.05, 11.62], [0.0, 6.73, 11.62], [0.0, 3.37, 14.0], [1.68, 5.05, 14.0], [1.68, 5.05, 16.38], [3.37, 3.37, 16.38], [0.0, 3.37, 18.76], [1.68, 5.05, 18.76], [1.68, 5.15, 21.11], [3.36, 3.43, 21.18], [3.35, 3.63, 23.47], [1.67, 5.03, 24.09], [1.68, 8.41, 6.87], [3.36, 6.73, 6.85], [0.01, 0.01, 9.24], [1.69, 8.42, 9.25], [1.68, 8.41, 11.62], [0.0, 10.1, 11.62], [0.0, 6.73, 14.0], [1.68, 8.41, 14.0], [1.68, 8.41, 16.38], [3.37, 6.73, 16.38], [0.0, 6.73, 18.76], [1.68, 8.41, 18.76], [1.68, 8.28, 21.18], [3.36, 6.66, 21.03], [3.36, 6.73, 24.31], [1.69, 8.19, 23.41], [3.34, 0.6, 46.97], [3.34, 2.37, 46.88], [1.66, 9.85, 46.53], [1.66, 3.03, 45.84], [3.35, 8.09, 45.84], [1.66, 6.67, 45.19], [3.35, 3.93, 44.76], [1.66, 0.02, 44.5], [3.34, 5.74, 44.46], [1.66, 1.84, 44.17], [3.35, 9.26, 43.78], [3.35, 2.69, 43.06], [1.66, 7.62, 43.08], [3.35, 6.02, 42.42], [1.66, 3.4, 41.98], [3.35, 9.59, 41.78], [1.66, 5.19, 41.65], [3.35, 1.3, 41.42], [1.66, 8.75, 40.99], [1.66, 2.08, 40.32], [3.35, 7.13, 40.32], [1.66, 5.52, 39.65], [3.35, 2.87, 39.22], [1.66, 9.07, 39.0], [3.35, 4.67, 38.87], [1.66, 0.78, 38.65], [3.35, 8.23, 38.21], [3.35, 1.57, 37.55], [1.66, 6.61, 37.55], [3.35, 5.0, 36.88], [1.66, 2.35, 36.44], [3.35, 8.55, 36.22], [1.66, 4.15, 36.09], [3.35, 0.26, 35.87], [1.66, 7.71, 35.44], [1.66, 1.05, 34.77], [3.35, 6.1, 34.77], [1.66, 4.48, 34.1], [3.35, 1.83, 33.67], [1.66, 8.04, 33.45], [3.35, 3.63, 33.32], [1.66, 9.84, 33.1], [3.35, 7.19, 32.66], [3.35, 0.53, 31.99], [1.66, 5.58, 31.99], [3.35, 3.96, 31.33], [1.66, 1.31, 30.89], [3.35, 7.5, 30.68], [1.66, 3.11, 30.53], [3.35, 9.29, 30.38], [1.66, 6.67, 29.86], [1.66, 9.99, 29.31], [3.35, 5.07, 29.2], [1.66, 3.48, 28.53], [3.35, 0.79, 28.26], [1.66, 6.98, 27.81], [3.35, 2.58, 27.82], [1.66, 8.8, 27.6], [3.35, 6.06, 27.03], [3.34, 9.75, 26.59], [1.67, 4.56, 26.41], [3.35, 2.71, 25.82], [1.66, 0.12, 25.41], [1.67, 1.91, 25.19]], "largest_force_eV_per_A": 0.053}, "notes_on_the_results": {"warnings": ["In the slab of ScAlCO, the elements' potentials have shifted from the bulk's by amounts that differ by 0.30 eV, and their mean places its edges.", "ScAlCO's bare levels, and so the dipole, are those of its partly filled plane, and may be far from a real surface's. So may the line-up, where the crystals hardly bond."]}, "run_times": ["structure search with the learned potential PET-MAD and D3 (112 atoms): 138 s on 16 vCPUs (Intel Xeon).", "r²SCAN+rVV10 potentials and edges of a bulk crystal in our DFT code, 2 runs (2 to 8 atoms): 5 s each on 16 vCPUs (AMD EPYC).", "HSE06 band edges of a bulk crystal in our DFT code, 2 runs (2 to 8 atoms): 4 to 6 s each on 16 vCPUs (AMD EPYC).", "r²SCAN+rVV10 relaxation of a slab in our DFT code, 3 runs (48 to 112 atoms): 18 to 248 s each on 16 vCPUs (Intel Xeon).", "r²SCAN+rVV10 single point of a slab in our DFT code, 3 runs (48 to 112 atoms): 11 to 65 s each on 16 vCPUs (Intel Xeon)."]}